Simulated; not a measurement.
{"series": "Paramagnetic pairs with W on a site of In in crystalline InGaZnO₄, with Ga and Zn ordered in rows, at the charge -1", "what_changes": "its partner (a small v is a vacancy)", "about": "These values are gathered from the members' own records, and the series may have further members that aren't given here. A pair of members is compared in the methods that have both. The methods disagree on it if two put it in opposite orders, each by more than any stated margin, and it's otherwise too close to tell if one is within that margin. Signs are counted likewise. A percentage is null where the mean size is within the margin. Agreement between methods doesn't show that they're right.", "quantities": [{"quantity": "the principal hyperfine coupling of ⁶⁹Ga, for the shell and along the axis where it's largest in HSE06, in MHz", "methods_and_checks": ["These are calculated by DFT in VASP, in HSE06, a dielectric-dependent PBE0, r²SCAN and PBEsol, all at HSE06's static structure, with no spin–orbit coupling. Even in the hybrids, a small isotropic part can be off by tens of per cent or more for that reason, as each record's tests on radicals show. Each cell has one k-point. For the same spin density a coupling goes as 1/S. Against measured couplings, HSE06's median error in size was 7% for nuclei other than transition-metal guests' own, which passed our check, and 39% for those, which missed it: d³ and d⁵ ions were too small, and the d⁷ and d⁸ ions of Co, Ni and Cu too large."], "members": [{"member": "v_Ga, S = 1/2", "note": "on site 2 of In's 2 kinds (6 O at a mean 2.19 Å in the crystal); its one k-point may be rough; the PAW file's error in its metal's a is large. In PBEsol this coupling differs between the one k-point and a mesh by 18% of the larger.", "HSE06": 29.2, "DD-PBE0": 29.3, "r²SCAN": 33.8, "PBEsol": 25.1}, {"member": "v_In, S = 1/2", "note": "on site 1 of In's 2 kinds (6 O at a mean 2.19 Å in the crystal) and site 2 of In's 2 kinds (6 O at a mean 2.19 Å in the crystal); its one k-point may be rough; the PAW file's error in its metal's a is large. In PBEsol this coupling differs between the one k-point and a mesh by 19% of the larger.", "HSE06": 65.4, "DD-PBE0": 65.4, "r²SCAN": 77.3, "PBEsol": 59.1}], "agreement": {"margin": 1.0, "all methods": {"on_each_member's_sign": {"agree": 2, "disagree": 0}, "on_each_pair's_order": {"agree": 1, "disagree": 0}}, "DD-PBE0 against HSE06": {"on_each_member's_sign": {"agree": 2, "disagree": 0}, "on_each_pair's_order": {"agree": 1, "disagree": 0}, "mean_difference": 0.05, "mean_absolute_difference_as_percent_of_the_mean_size": 0.1, "mean_absolute_difference_in_changes_between_members_as_percent_of_their_mean_size": 0.3}, "r²SCAN against HSE06": {"on_each_member's_sign": {"agree": 2, "disagree": 0}, "on_each_pair's_order": {"agree": 1, "disagree": 0}, "mean_difference": 8.25, "mean_absolute_difference_as_percent_of_the_mean_size": 17.4, "mean_absolute_difference_in_changes_between_members_as_percent_of_their_mean_size": 20.2}, "PBEsol against HSE06": {"on_each_member's_sign": {"agree": 2, "disagree": 0}, "on_each_pair's_order": {"agree": 1, "disagree": 0}, "mean_difference": -5.2, "mean_absolute_difference_as_percent_of_the_mean_size": 11.0, "mean_absolute_difference_in_changes_between_members_as_percent_of_their_mean_size": 6.1}}}, {"quantity": "the principal hyperfine coupling of ¹¹⁵In, for the shell and along the axis where it's largest in HSE06, in MHz", "methods_and_checks": ["These are calculated by DFT in VASP, in HSE06, a dielectric-dependent PBE0, r²SCAN and PBEsol, all at HSE06's static structure, with no spin–orbit coupling. Even in the hybrids, a small isotropic part can be off by tens of per cent or more for that reason, as each record's tests on radicals show. Each cell has one k-point. For the same spin density a coupling goes as 1/S. Against measured couplings, HSE06's median error in size was 7% for nuclei other than transition-metal guests' own, which passed our check, and 39% for those, which missed it: d³ and d⁵ ions were too small, and the d⁷ and d⁸ ions of Co, Ni and Cu too large."], "members": [{"member": "v_Ga, S = 1/2", "note": "on site 2 of In's 2 kinds (6 O at a mean 2.19 Å in the crystal); its one k-point may be rough; the PAW file's error in its metal's a is large", "HSE06": 360.0, "DD-PBE0": 358.0, "r²SCAN": 474.0, "PBEsol": 695.0}, {"member": "v_In, S = 1/2", "note": "on site 1 of In's 2 kinds (6 O at a mean 2.19 Å in the crystal) and site 2 of In's 2 kinds (6 O at a mean 2.19 Å in the crystal); its one k-point may be rough; the PAW file's error in its metal's a is large", "HSE06": 556.0, "DD-PBE0": 552.0, "r²SCAN": 725.0, "PBEsol": 1006.0}], "agreement": {"margin": 1.0, "all methods": {"on_each_member's_sign": {"agree": 2, "disagree": 0}, "on_each_pair's_order": {"agree": 1, "disagree": 0}}, "DD-PBE0 against HSE06": {"on_each_member's_sign": {"agree": 2, "disagree": 0}, "on_each_pair's_order": {"agree": 1, "disagree": 0}, "mean_difference": -3.0, "mean_absolute_difference_as_percent_of_the_mean_size": 0.7, "mean_absolute_difference_in_changes_between_members_as_percent_of_their_mean_size": 1.0}, "r²SCAN against HSE06": {"on_each_member's_sign": {"agree": 2, "disagree": 0}, "on_each_pair's_order": {"agree": 1, "disagree": 0}, "mean_difference": 142.0, "mean_absolute_difference_as_percent_of_the_mean_size": 30.9, "mean_absolute_difference_in_changes_between_members_as_percent_of_their_mean_size": 28.1}, "PBEsol against HSE06": {"on_each_member's_sign": {"agree": 2, "disagree": 0}, "on_each_pair's_order": {"agree": 1, "disagree": 0}, "mean_difference": 392.0, "mean_absolute_difference_as_percent_of_the_mean_size": 85.7, "mean_absolute_difference_in_changes_between_members_as_percent_of_their_mean_size": 58.7}}}, {"quantity": "the principal hyperfine coupling of ¹⁷O, for the shell and along the axis where it's largest in HSE06, in MHz", "methods_and_checks": ["These are calculated by DFT in VASP, in HSE06, a dielectric-dependent PBE0, r²SCAN and PBEsol, all at HSE06's static structure, with no spin–orbit coupling. Even in the hybrids, a small isotropic part can be off by tens of per cent or more for that reason, as each record's tests on radicals show. Each cell has one k-point. For the same spin density a coupling goes as 1/S. Against measured couplings, HSE06's median error in size was 7% for nuclei other than transition-metal guests' own, which passed our check, and 39% for those, which missed it: d³ and d⁵ ions were too small, and the d⁷ and d⁸ ions of Co, Ni and Cu too large."], "members": [{"member": "v_Ga, S = 1/2", "note": "on site 2 of In's 2 kinds (6 O at a mean 2.19 Å in the crystal); its one k-point may be rough; the PAW file's error in its metal's a is large", "HSE06": -15.2, "DD-PBE0": -15.2, "r²SCAN": -20.2, "PBEsol": -16.1}, {"member": "v_In, S = 1/2", "note": "on site 1 of In's 2 kinds (6 O at a mean 2.19 Å in the crystal) and site 2 of In's 2 kinds (6 O at a mean 2.19 Å in the crystal); its one k-point may be rough; the PAW file's error in its metal's a is large", "HSE06": -13.6, "DD-PBE0": -13.6, "r²SCAN": -19.8, "PBEsol": -20.9}], "agreement": {"margin": 1.0, "all methods": {"on_each_member's_sign": {"agree": 2, "disagree": 0}, "on_each_pair's_order": {"agree": 0, "disagree": 1}}, "DD-PBE0 against HSE06": {"on_each_member's_sign": {"agree": 2, "disagree": 0}, "on_each_pair's_order": {"agree": 1, "disagree": 0}, "mean_difference": 0.0, "mean_absolute_difference_as_percent_of_the_mean_size": 0.0, "mean_absolute_difference_in_changes_between_members_as_percent_of_their_mean_size": 0.0}, "r²SCAN against HSE06": {"on_each_member's_sign": {"agree": 2, "disagree": 0}, "on_each_pair's_order": {"agree": 0, "disagree": 0, "too_close_to_tell": 1}, "mean_difference": -5.6, "mean_absolute_difference_as_percent_of_the_mean_size": 38.9, "mean_absolute_difference_in_changes_between_members_as_percent_of_their_mean_size": 75.0}, "PBEsol against HSE06": {"on_each_member's_sign": {"agree": 2, "disagree": 0}, "on_each_pair's_order": {"agree": 0, "disagree": 1}, "mean_difference": -4.1, "mean_absolute_difference_as_percent_of_the_mean_size": 28.5, "mean_absolute_difference_in_changes_between_members_as_percent_of_their_mean_size": 400.0}}}, {"quantity": "the principal hyperfine coupling of ⁶⁷Zn, for the shell and along the axis where it's largest in HSE06, in MHz", "methods_and_checks": ["These are calculated by DFT in VASP, in HSE06, a dielectric-dependent PBE0, r²SCAN and PBEsol, all at HSE06's static structure, with no spin–orbit coupling. Even in the hybrids, a small isotropic part can be off by tens of per cent or more for that reason, as each record's tests on radicals show. Each cell has one k-point. For the same spin density a coupling goes as 1/S. Against measured couplings, HSE06's median error in size was 7% for nuclei other than transition-metal guests' own, which passed our check, and 39% for those, which missed it: d³ and d⁵ ions were too small, and the d⁷ and d⁸ ions of Co, Ni and Cu too large."], "members": [{"member": "v_Ga, S = 1/2", "note": "on site 2 of In's 2 kinds (6 O at a mean 2.19 Å in the crystal); its one k-point may be rough; the PAW file's error in its metal's a is large", "HSE06": 5.69, "DD-PBE0": 5.72, "r²SCAN": 6.34, "PBEsol": 4.04}, {"member": "v_In, S = 1/2", "note": "on site 1 of In's 2 kinds (6 O at a mean 2.19 Å in the crystal) and site 2 of In's 2 kinds (6 O at a mean 2.19 Å in the crystal); its one k-point may be rough; the PAW file's error in its metal's a is large", "HSE06": 5.65, "DD-PBE0": 5.68, "r²SCAN": 6.44, "PBEsol": 4.14}], "agreement": {"margin": 1.0, "all methods": {"on_each_member's_sign": {"agree": 2, "disagree": 0}, "on_each_pair's_order": {"agree": 0, "disagree": 0, "too_close_to_tell": 1}}, "DD-PBE0 against HSE06": {"on_each_member's_sign": {"agree": 2, "disagree": 0}, "on_each_pair's_order": {"agree": 0, "disagree": 0, "too_close_to_tell": 1}, "mean_difference": 0.03, "mean_absolute_difference_as_percent_of_the_mean_size": 0.5, "mean_absolute_difference_in_changes_between_members_as_percent_of_their_mean_size": null}, "r²SCAN against HSE06": {"on_each_member's_sign": {"agree": 2, "disagree": 0}, "on_each_pair's_order": {"agree": 0, "disagree": 0, "too_close_to_tell": 1}, "mean_difference": 0.72, "mean_absolute_difference_as_percent_of_the_mean_size": 12.7, "mean_absolute_difference_in_changes_between_members_as_percent_of_their_mean_size": null}, "PBEsol against HSE06": {"on_each_member's_sign": {"agree": 2, "disagree": 0}, "on_each_pair's_order": {"agree": 0, "disagree": 0, "too_close_to_tell": 1}, "mean_difference": -1.58, "mean_absolute_difference_as_percent_of_the_mean_size": 27.9, "mean_absolute_difference_in_changes_between_members_as_percent_of_their_mean_size": null}}}]}